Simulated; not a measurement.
{"material": "amorphous Ge₄₀Si₁₉Te₃₂.₈S₈.₂", "family": "chalcogenide glasses", "design": {"Ge": 40, "As": 0, "Sb": 0, "Si": 19, "Ga": 0, "chalcogens": {"Te": 80, "S": 20}}, "nominal_atomic_percent": {"Ge": 40, "Si": 19, "Te": 32.8, "S": 8.2}, "method": "One small cell of this glass, which a learned potential quenched from the melt. r²SCAN-D3 in the DFT code relaxed the atoms without spin, in a cell whose volume the potential had set, and HSE06 was run on the result. A gap lies between a cell's highest filled and lowest empty levels at Γ. The gap without tail states leaves about four orbitals per hundred atoms out of each band. The formation energy is from the elements' crystals, with no correction. The quench is many orders of magnitude faster than any real melt's, and the glass has no hydrogen or pores, so a deposited film may be denser or lighter. This composition may crystallise or unmix when it is really melted. In tests r²SCAN-D3 lowered the potential's resting cells by 20 to 75 meV/atom, so the potential's structures are approximate.", "check_against_measurements": "None of these values has been checked against measurements.", "atoms_in_the_cell": {"Ge": 31, "S": 6, "Si": 15, "Te": 26}, "shows_crystalline_order": false, "formation_energy_ev_per_atom": 0.038, "r2scan_gap_ev": 0.344, "r2scan_gap_without_tail_states_ev": 1.047, "hse06_gap_ev": 0.511, "hse06_gap_without_tail_states_ev": 1.377, "relaxation": {"converged": true, "steps": 9, "energy_change_ev": -2.041, "largest_force_left_ev_per_angstrom": 0.047}, "structure_from_the_learned_potential": {"cubic_cell_side_angstrom": 13.137, "positions_angstrom": {"Ge": [[4.607, 0.017, 2.245], [4.307, 8.075, 10.611], [5.344, 4.833, 12.449], [0.093, 9.769, 4.014], [9.86, 9.628, 11.428], [3.586, 1.673, 6.869], [3.442, 4.104, 6.752], [4.742, 2.435, 12.176], [1.309, 8.877, 0.835], [5.94, 9.892, 10.303], [5.097, 11.747, 7.525], [0.063, 1.225, 5.632], [3.176, 4.624, 9.183], [4.192, 6.211, 1.121], [0.183, 7.564, 2.761], [13.062, 6.591, 11.1], [11.206, 11.088, 4.676], [2.432, 0.811, 8.941], [7.458, 0.482, 5.118], [10.921, 5.526, 10.407], [1.335, 6.289, 9.134], [6.028, 3.599, 3.472], [1.725, 9.426, 5.906], [5.912, 0.877, 6.964], [12.988, 8.95, 11.947], [11.144, 4.356, 8.215], [5.816, 7.109, 4.99], [13.005, 5.678, 7.245], [5.592, 4.652, 5.675], [3.591, 11.123, 5.604], [7.614, 10.591, 12.069]], "S": [[8.045, 7.553, 5.598], [5.523, 12.153, 0.279], [7.486, 4.998, 0.009], [6.152, 6.971, 2.457], [1.481, 1.491, 0.613], [6.684, 6.039, 8.892]], "Si": [[11.836, 12.111, 8.808], [7.537, 11.188, 4.95], [6.508, 0.72, 12.603], [9.231, 4.278, 6.735], [4.998, 5.788, 10.222], [6.518, 1.295, 3.092], [7.286, 5.184, 2.14], [1.071, 2.806, 12.061], [11.83, 10.964, 10.919], [3.529, 1.917, 1.044], [7.021, 4.381, 7.561], [2.909, 2.643, 10.553], [9.527, 6.078, 5.229], [12.062, 1.948, 11.365], [1.478, 4.961, 5.638]], "Te": [[11.75, 1.668, 8.871], [6.809, 9.854, 7.832], [8.001, 12.873, 10.815], [4.09, 12.005, 9.904], [11.667, 12.856, 12.604], [10.283, 3.6, 12.103], [9.423, 7.65, 9.81], [6.875, 2.288, 8.933], [3.859, 8.785, 0.03], [2.333, 8.683, 8.964], [9.172, 10.399, 3.183], [2.675, 0.428, 4.705], [1.048, 5.208, 13.042], [9.575, 2.108, 5.486], [9.717, 5.449, 2.791], [5.357, 10.469, 3.729], [1.276, 11.157, 2.097], [11.555, 7.462, 6.012], [10.902, 8.469, 0.396], [3.485, 3.851, 2.713], [10.13, 11.318, 7.135], [11.802, 0.223, 3.568], [0.815, 11.854, 7.546], [8.244, 1.39, 1.259], [2.407, 7.011, 4.35], [13.116, 3.605, 4.202]]}}, "structure_relaxed_by_dft": {"cubic_cell_side_angstrom": 13.137, "positions_angstrom": {"Ge": [[4.681, 0.15, 2.317], [4.476, 8.077, 10.48], [5.308, 4.912, 12.537], [0.094, 9.721, 3.788], [9.718, 9.534, 11.324], [3.393, 1.72, 7.038], [3.486, 4.122, 6.765], [4.821, 2.498, 12.308], [1.471, 8.716, 0.737], [6.092, 9.967, 10.183], [4.829, 11.8, 7.504], [13.033, 1.25, 5.351], [3.255, 4.65, 9.22], [3.883, 6.209, 1.129], [12.928, 7.235, 3.268], [0.028, 6.569, 11.176], [11.215, 11.119, 4.282], [2.314, 0.845, 9.182], [7.335, 0.651, 5.28], [11.066, 5.494, 10.498], [1.386, 6.258, 9.192], [6.068, 3.652, 3.564], [1.418, 9.562, 5.896], [5.704, 0.927, 7.092], [13.11, 8.987, 11.864], [11.253, 4.342, 8.298], [5.747, 7.242, 5.027], [13.077, 5.623, 7.274], [5.655, 4.778, 5.75], [3.275, 11.295, 5.593], [7.549, 10.517, 12.144]], "S": [[8.056, 7.482, 5.648], [5.291, 12.273, 0.334], [7.459, 5.163, 0.116], [6.052, 7.045, 2.617], [1.475, 1.524, 0.698], [6.878, 6.021, 9.034]], "Si": [[11.743, 11.661, 8.499], [7.406, 11.346, 5.074], [6.503, 0.722, 12.704], [9.287, 4.213, 6.83], [5.109, 5.769, 10.251], [6.602, 1.373, 3.133], [7.237, 5.314, 2.235], [1.178, 2.846, 12.132], [11.683, 10.801, 10.684], [3.5, 1.966, 1.167], [7.084, 4.366, 7.651], [3.034, 2.658, 10.649], [9.485, 5.991, 5.258], [12.223, 2.031, 11.278], [1.493, 4.894, 5.637]], "Te": [[12.361, 1.962, 8.727], [6.573, 9.92, 7.349], [7.996, 12.88, 10.939], [3.98, 11.737, 9.957], [12.194, 12.775, 12.247], [10.296, 3.483, 12.071], [9.964, 7.633, 9.476], [6.761, 2.271, 9.042], [4.103, 8.73, 13.001], [2.46, 8.606, 8.949], [8.865, 10.44, 3.244], [2.635, 0.64, 4.75], [0.984, 5.17, 0.083], [9.572, 2.014, 5.572], [9.707, 5.31, 2.84], [5.14, 10.854, 3.714], [1.436, 11.031, 1.98], [11.652, 7.377, 5.858], [10.951, 8.611, 0.288], [3.517, 3.776, 2.937], [10.119, 11.045, 6.746], [11.757, 0.282, 3.229], [0.855, 11.587, 7.681], [8.29, 1.248, 1.308], [2.269, 7.017, 4.473], [13.1, 3.668, 4.063]]}}, "run_times": ["a learned potential's quench at 0.5 K/ps in LAMMPS, 4 melts to a run, 4 runs (399 to 400 atoms): 5,555 to 6,778 s each on 4 vCPUs (AMD EPYC).", "a learned potential's quench of 6 small cells in LAMMPS (80 atoms): 251 s on 4 vCPUs (Intel Xeon).", "r²SCAN-D3 relaxation, 6 runs (78 to 80 atoms): 108 to 264 s each on 16 vCPUs (AMD EPYC, Intel Xeon).", "r²SCAN-D3 single point, 6 runs (78 to 80 atoms): 8 to 12 s each on 16 vCPUs (AMD EPYC).", "HSE06 single point, 6 runs (78 to 80 atoms): 30 to 83 s each on 16 vCPUs (AMD EPYC, Intel Xeon)."]}